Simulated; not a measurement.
{"series": "On bare CoO(100), M(CH₃)₃ converts the oxide: one Co atom leaves with CH₃ ligands, and the rest of the reagent stays", "what_changes": "the central atom M", "about": "These values are gathered from the members' own records, and the series may have further members that aren't given here. A pair of members is compared in the methods that have both. The methods disagree on it if two put it in opposite orders, each by more than any stated margin, and it's otherwise too close to tell if one is within that margin. Signs are counted likewise. A percentage is null where the mean size is within the margin. Agreement between methods doesn't show that they're right.", "quantities": [{"quantity": "the energy of the conversion, in eV", "methods_and_checks": ["A model of a step in thermal atomic layer etching. Materials and reagents are varied systematically, so this pair needn't be a known or workable etch. Each value is the energy of its equation's right side less the left, so a large positive one is a very unfavourable step. What isn't in square brackets is a gas. Each gas is the one written molecule, though some would condense or form dimers, as those of Al and Ga do strongly. A conversion counts from the free reagent and the bare surface, so it includes the binding of all that stays. The merely adsorbed reagent may lie far lower, so a negative value doesn't show that the oxide is etched. Plane-wave PAW DFT, with no zero-point terms. Learned potentials proposed the structures, r²SCAN+rVV10 converged them, and any other method is a single point on those. RPBE has no dispersion term, so can put a state that dispersion binds, as it does a large adsorbed molecule, far too high. This sort of step hasn't been checked against measurements on surfaces. With two or more ligands on the atom, one search alone can miss a far lower form. "], "members": [{"member": "Al", "note": "[surface] + Al(CH₃)₃ → [converted surface, 1 CH₃] + Co(CH₃)₂. HSE06-D3(BJ) and rev-vdW-DF2 are less sure here.", "r²SCAN+rVV10": -0.09, "HSE06-D3(BJ)": -0.11, "rev-vdW-DF2": -0.24, "RPBE": -0.12}, {"member": "Ga", "note": "[surface] + Ga(CH₃)₃ → [converted surface, 1 CH₃] + Co(CH₃)₂. HSE06-D3(BJ) and rev-vdW-DF2 are less sure here.", "r²SCAN+rVV10": 1.47, "HSE06-D3(BJ)": 1.59, "rev-vdW-DF2": 1.32, "RPBE": 1.41}], "agreement": {"margin": 0.03, "all methods but RPBE": {"on_each_member's_sign": {"agree": 2, "disagree": 0}, "on_each_pair's_order": {"agree": 1, "disagree": 0}}, "all methods": {"on_each_member's_sign": {"agree": 2, "disagree": 0}, "on_each_pair's_order": {"agree": 1, "disagree": 0}}, "HSE06-D3(BJ) against r²SCAN+rVV10": {"on_each_member's_sign": {"agree": 2, "disagree": 0}, "on_each_pair's_order": {"agree": 1, "disagree": 0}, "mean_difference": 0.05, "mean_absolute_difference_as_percent_of_the_mean_size": 9.0, "mean_absolute_difference_in_changes_between_members_as_percent_of_their_mean_size": 9.0}, "rev-vdW-DF2 against r²SCAN+rVV10": {"on_each_member's_sign": {"agree": 2, "disagree": 0}, "on_each_pair's_order": {"agree": 1, "disagree": 0}, "mean_difference": -0.15, "mean_absolute_difference_as_percent_of_the_mean_size": 19.2, "mean_absolute_difference_in_changes_between_members_as_percent_of_their_mean_size": 0.0}, "RPBE against r²SCAN+rVV10": {"on_each_member's_sign": {"agree": 2, "disagree": 0}, "on_each_pair's_order": {"agree": 1, "disagree": 0}, "mean_difference": -0.045, "mean_absolute_difference_as_percent_of_the_mean_size": 5.8, "mean_absolute_difference_in_changes_between_members_as_percent_of_their_mean_size": 1.9}}}]}